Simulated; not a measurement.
{"series": "Adsorption of AcOH on layered materials", "what_changes": "the material", "about": "These values are gathered from the members' own records, and the series may have further members that aren't given here. A pair of members is compared in the methods that have both. The methods disagree on it if two put it in opposite orders, each by more than any stated margin, and it's otherwise too close to tell if one is within that margin. Signs are counted likewise. A percentage is null where the mean size is within the margin. Agreement between methods doesn't show that they're right.", "quantities": [{"quantity": "adsorption energy, in eV", "methods_and_checks": ["Plane-wave PAW DFT, with one adsorbate in a periodic slab's cell. A learned potential proposed the poses, r²SCAN+rVV10 relaxed the best, and the other functionals took its lowest structure, which they relaxed again on metals and left as it was elsewhere, so another form may be lower in them. Each value is for the lowest structure found in which the adsorbate stays whole, counted from the clean slab and the free adsorbate, and is negative for binding. A member that reacted in every start, or in effect in its lowest structure, is missing. Reactions weren't searched for and no barrier was calculated, so a member with no remark on a lower product may be only metastable too. Members can also differ in their cell, as each one's coverage shows, and unlike surfaces in their slab's thickness and in how fully they're ended."], "members": [{"member": "a free sheet of graphene", "note": "0.8 per nm²; no bond to the surface", "r²SCAN+rVV10": -0.33, "rev-vdW-DF2": -0.3, "RPBE-D3": -0.28}, {"member": "graphite(0001)", "note": "0.8 per nm²; no bond to the surface", "r²SCAN+rVV10": -0.36, "rev-vdW-DF2": -0.32, "RPBE-D3": -0.3}, {"member": "a free monolayer of h-BN", "note": "0.7 per nm²; no bond to the surface; its class is unchecked against measurements", "r²SCAN+rVV10": -0.32, "rev-vdW-DF2": -0.28, "RPBE-D3": -0.27, "HSE06-D3": -0.29, "ωB97M-V": -0.35}, {"member": "a free monolayer of MoS₂", "note": "0.7 per nm²; no bond to the surface; its class is unchecked against measurements", "r²SCAN+rVV10": -0.31, "rev-vdW-DF2": -0.29, "RPBE-D3": -0.29, "HSE06-D3": -0.38, "ωB97M-V": -0.35}, {"member": "a free monolayer of MoSe₂", "note": "0.7 per nm²; no bond to the surface; its class is unchecked against measurements", "r²SCAN+rVV10": -0.31, "rev-vdW-DF2": -0.27, "RPBE-D3": -0.31, "HSE06-D3": -0.39, "ωB97M-V": -0.35}, {"member": "a free monolayer of WS₂", "note": "0.7 per nm²; no bond to the surface; its class is unchecked against measurements", "r²SCAN+rVV10": -0.31, "rev-vdW-DF2": -0.28, "RPBE-D3": -0.31, "HSE06-D3": -0.4, "ωB97M-V": -0.36}, {"member": "a free monolayer of WSe₂", "note": "0.7 per nm²; no bond to the surface; its class is unchecked against measurements", "r²SCAN+rVV10": -0.31, "rev-vdW-DF2": -0.27, "RPBE-D3": -0.32, "HSE06-D3": -0.4, "ωB97M-V": -0.35}], "agreement": {"margin": 0.05, "all methods": {"on_each_member's_sign": {"agree": 7, "disagree": 0}, "on_each_pair's_order": {"agree": 0, "disagree": 0, "too_close_to_tell": 21}}, "rev-vdW-DF2 against r²SCAN+rVV10": {"on_each_member's_sign": {"agree": 7, "disagree": 0}, "on_each_pair's_order": {"agree": 0, "disagree": 0, "too_close_to_tell": 21}, "mean_difference": 0.0343, "mean_absolute_difference_as_percent_of_the_mean_size": 10.7, "mean_absolute_difference_in_changes_between_members_as_percent_of_their_mean_size": null}, "RPBE-D3 against r²SCAN+rVV10": {"on_each_member's_sign": {"agree": 7, "disagree": 0}, "on_each_pair's_order": {"agree": 0, "disagree": 0, "too_close_to_tell": 21}, "mean_difference": 0.0243, "mean_absolute_difference_as_percent_of_the_mean_size": 8.4, "mean_absolute_difference_in_changes_between_members_as_percent_of_their_mean_size": null}, "HSE06-D3 against r²SCAN+rVV10": {"on_each_member's_sign": {"agree": 5, "disagree": 0}, "on_each_pair's_order": {"agree": 0, "disagree": 0, "too_close_to_tell": 10}, "mean_difference": -0.06, "mean_absolute_difference_as_percent_of_the_mean_size": 23.1, "mean_absolute_difference_in_changes_between_members_as_percent_of_their_mean_size": null}, "ωB97M-V against r²SCAN+rVV10": {"on_each_member's_sign": {"agree": 5, "disagree": 0}, "on_each_pair's_order": {"agree": 0, "disagree": 0, "too_close_to_tell": 10}, "mean_difference": -0.04, "mean_absolute_difference_as_percent_of_the_mean_size": 12.8, "mean_absolute_difference_in_changes_between_members_as_percent_of_their_mean_size": null}}}]}